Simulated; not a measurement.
{"material": "Pca2₁ HfO₂(110) on P3₁21 BeF₂(10-10)", "family": "junctions of semiconductors and insulators", "design": {"substrate": "BeF2", "film": "HfO2 Pca2_1", "fit": 1}, "method": "One abrupt interface between two stoichiometric slabs in vacuum, at 0 K, with the film strained to the substrate. Indices are on the axes of each space group's standard setting. Each crystal was relaxed beforehand in r²SCAN+rVV10 in VASP. The learned potential PET-MAD ranked its faces and endings, and with D3 chose the arrangement, and but for magnetic metals and some other magnets set the film's thinning and inner displacements and each slab's far face, which DFT holds as they are. r²SCAN+rVV10 in our DFT code (PAW, 480 eV, dipole correction) relaxed up to 6 Å on each side of the interface, and the same atoms of each slab alone, for up to three pairs of endings. The values are those of the pair whose joined cell has the lowest energy in that DFT, once their unlike far faces are allowed for. The joined cells have the same atoms, and what one far face costs more than another is taken from single points of the same method, on slabs as wide as one repeat of the ending, which have those far faces, as the potential relaxed them, under the same top. Band edges are those of the unstrained bulk crystals in HSE06, plus any spin–orbit shift, lined up by the atoms' potentials in each slab's middle, and followed to the interface along any field there. The spin–orbit shifts of HfO₂ are from r²SCAN in VASP.", "check_against_measurements": {"summary": "The valence offsets were compared with published measurements on 103 pairs, whatever face was measured, and the conduction offsets on 40, many of them derived from measured gaps. They were 0.91 and 0.93 eV off (root mean square). Half of the valence offsets were within 0.38 eV, but 19 missed by over 1 eV, and the worst by 3.9 eV. Sorted afterwards, those with a face that is said to be made neutral by a partly filled plane, or with a warning of a field, did no better than predicting no change, and those with a gap of over 6 eV were about 1.2 eV off. The work and the dipole are unchecked. About a fifth of the library was added after this comparison: most of its magnets, ordered alloys and semimetals, every crystal of over 24 atoms, and those with Pr, Nd or a noble gas.", "properties": {"valence offset": {"bar": "missed, with a mean error in a change of 0.92 eV, against a bar of 0.35 and 1.76 for predicting no change", "least_change_taken_as_resolved": "0.95 eV"}, "conduction offset": {"bar": "missed, with a mean error in a change of 0.70 eV, against a bar of 0.35 and 1.42 for predicting no change", "least_change_taken_as_resolved": "0.95 eV"}}}, "warnings": ["Nothing tests how far the two crystals would react in time, or whether this interface could be grown. Other faces, endings or oxygen contents can give very different values."], "caution": "Some of these results are doubtful; see the notes after them.", "substrate": {"formula": "BeF2", "space_group": "P3_121", "lattice_lengths_A": [4.613, 4.613, 5.093], "face": "(10-10)", "cells_in_the_ending": 1, "outer_planes_before_relaxing": "F, Be at 0.5 Å, F at 1.0 Å, F at 1.6 Å", "on_the_relaxed_bare_face": "each element's outermost atom lies at a depth of 0.0 Å for F and 1.1 Å for Be", "hse06_gap_eV": 11.07, "r2scan_rvv10_gap_without_spin_orbit_coupling_eV": 9.47, "spin_orbit_coupling_included": false, "bare_ionisation_energy_eV": null, "bare_electron_affinity_eV": null}, "film": {"formula": "HfO2", "space_group": "Pca2_1", "lattice_lengths_A": [5.223, 5.015, 5.037], "face": "(110)", "cells_in_the_ending": 1, "outer_planes_before_relaxing": "HfO₃, Hf at 0.4 Å, O at 0.9 Å, O at 1.3 Å", "on_the_relaxed_bare_face": "each element's outermost atom lies at a depth of 0.0 Å for O and 0.8 Å for Hf", "note": "The lattice lengths are the unstrained crystal's, and the bare levels the strained film's.", "hse06_gap_eV": 6.04, "r2scan_rvv10_gap_without_spin_orbit_coupling_eV": 4.95, "spin_orbit_coupling_included": true, "bare_ionisation_energy_eV": 7.56, "bare_electron_affinity_eV": 1.52}, "fit": "2 cells of HfO₂(110) on 3 of BeF₂(10-10), in 70.5 Å² and 255 atoms; the film is strained by +1.1% and −4.4% in the plane and +1.6% along its normal", "values": {"valence_offset_eV": 2.97, "conduction_offset_eV": -2.06, "work_of_separation_J_per_m2": null, "shortest_distance_across_A": 1.53, "interface_dipole_eV": null, "alignment": "straddling (type I), with the lower conduction edge in HfO₂ and the higher valence edge in HfO₂"}, "standard_errors": {}, "definitions": {"valence_offset_eV": "The film's valence edge less the substrate's.", "conduction_offset_eV": "The film's conduction edge less the substrate's.", "work_of_separation_J_per_m2": "The energy to part the interface into two relaxed slabs, with the film still strained.", "shortest_distance_across_A": "The shortest distance between an atom of the substrate and one of the film.", "interface_dipole_eV": "How far joining raises the film's levels against the substrate's, from where a common vacuum level puts them."}, "search": ["BeF₂ ends, before relaxing and in one cell of its face, in F, Be at 0.5 Å, F at 1.0 Å, F at 1.6 Å", "HfO₂ ends, before relaxing and in one cell of its face, in HfO₃, Hf at 0.4 Å, O at 0.9 Å, O at 1.3 Å"], "other_endings": null, "bonding": "shortest distance across 1.53 Å (O–Be, the film's atom first); contacts within 1.17 times their covalent radii and 0.7 Å of both atoms' shortest: O–Be 4.3 per nm² at 1.53–1.64 Å, Hf–F 5.7 per nm² at 2.07–2.59 Å", "structure": {"cell_A": [[0.0, 5.093, 0.0], [-13.838, 0.0, 0.0], [0.0, 0.0, 50.4]], "symbols": "F F Be Be F F F Be F F F Be Be F F F Be F F F Be Be F F F Be F F F Be Be F F F Be F F F Be Be F F F Be F F F Be Be F F F Be F F F Be Be F F F Be F F F Be Be F F F Be F F F Be Be F F F Be F F F Be Be F F F Be F F F Be Be F F F Be F F F Be Be F F F Be F F F Be Be F F F Be F F F Be Be F F F Be F F F Be Be F F F Be F O O O Hf Hf O O Hf Hf O O O O O O Hf Hf O O Hf Hf O O O O O O Hf Hf O O Hf Hf O O O O O O Hf Hf O O Hf Hf O O O O O O Hf Hf O O Hf Hf O O O O O O Hf Hf O O Hf Hf O O O O O O Hf Hf O O Hf Hf O O O O O O Hf Hf O O Hf Hf O O O O O O Hf Hf O O Hf Hf O O O O O O Hf Hf O O Hf Hf O O O", "substrate_atoms": 135, "positions_from_the_learned_potential_A": [[-8.08, 1.49, 6.56], [-6.98, 4.19, 6.71], [-5.82, 3.61, 7.41], [-7.96, 0.25, 7.28], [-4.67, 4.52, 7.53], [-5.81, 2.39, 8.24], [-7.4, 0.47, 8.76], [-6.71, 1.71, 9.33], [-7.67, 2.82, 9.83], [-5.82, 1.2, 10.5], [-4.99, 3.95, 10.96], [-8.18, 3.39, 11.17], [-5.87, 0.02, 11.5], [-7.3, 4.56, 11.7], [-8.14, 2.23, 12.19], [-5.31, 0.53, 12.85], [-9.03, 1.7, 13.33], [-5.31, 2.86, 13.82], [-8.14, 1.17, 14.48], [-7.3, 3.93, 14.97], [-5.86, 3.4, 15.16], [-8.17, 0.0, 15.5], [-4.99, 4.56, 15.7], [-5.84, 2.23, 16.18], [-7.62, 0.53, 16.84], [-6.72, 1.7, 17.33], [-7.62, 2.86, 17.82], [-5.84, 1.17, 18.48], [-4.99, 3.93, 18.96], [-8.17, 3.4, 19.16], [-5.86, 0.0, 19.5], [-7.3, 4.56, 19.69], [-8.14, 2.23, 20.18], [-5.31, 0.5, 20.83], [-8.94, 1.64, 21.42], [-5.4, 2.9, 21.54], [-7.96, 1.05, 22.46], [-7.3, 3.84, 22.86], [-5.84, 3.37, 22.92], [-7.96, 5.04, 23.56], [-5.01, 4.55, 23.43], [-5.62, 2.13, 23.82], [-7.18, 0.46, 24.82], [-6.34, 1.79, 25.11], [-7.5, 2.9, 25.2], [-3.47, 1.49, 6.56], [-2.37, 4.19, 6.71], [-1.2, 3.61, 7.41], [-3.34, 0.25, 7.28], [-0.05, 4.52, 7.53], [-1.2, 2.39, 8.24], [-2.79, 0.47, 8.76], [-2.09, 1.71, 9.33], [-3.05, 2.82, 9.83], [-1.21, 1.2, 10.5], [-0.38, 3.95, 10.96], [-3.56, 3.39, 11.17], [-1.25, 0.02, 11.5], [-2.69, 4.56, 11.7], [-3.53, 2.23, 12.19], [-0.7, 0.53, 12.85], [-4.42, 1.7, 13.33], [-0.7, 2.86, 13.82], [-3.53, 1.17, 14.48], [-2.69, 3.93, 14.97], [-1.25, 3.4, 15.16], [-3.56, 0.0, 15.5], [-0.38, 4.56, 15.7], [-1.22, 2.23, 16.18], [-3.01, 0.53, 16.84], [-2.11, 1.7, 17.33], [-3.01, 2.86, 17.82], [-1.22, 1.17, 18.48], [-0.38, 3.93, 18.96], [-3.56, 3.4, 19.16], [-1.25, 0.0, 19.5], [-2.69, 4.56, 19.69], [-3.53, 2.23, 20.18], [-0.69, 0.51, 20.84], [-4.46, 1.71, 21.26], [-0.71, 2.82, 21.83], [-3.55, 1.28, 22.43], [-2.62, 4.09, 22.81], [-1.3, 3.39, 23.12], [-3.6, 0.06, 23.36], [-0.31, 4.46, 23.7], [-1.5, 2.24, 24.16], [-3.23, 0.55, 24.78], [-2.57, 1.85, 25.21], [-3.56, 3.07, 25.16], [-12.7, 1.49, 6.56], [-11.59, 4.19, 6.71], [-10.43, 3.61, 7.41], [-12.57, 0.25, 7.28], [-9.28, 4.52, 7.53], [-10.43, 2.39, 8.24], [-12.02, 0.47, 8.76], [-11.32, 1.71, 9.33], [-12.28, 2.82, 9.83], [-10.43, 1.2, 10.5], [-9.6, 3.95, 10.96], [-12.79, 3.39, 11.17], [-10.48, 0.02, 11.5], [-11.91, 4.56, 11.7], [-12.76, 2.23, 12.19], [-9.93, 0.53, 12.85], [-13.64, 1.7, 13.33], [-9.93, 2.86, 13.82], [-12.76, 1.17, 14.48], [-11.91, 3.93, 14.97], [-10.48, 3.4, 15.16], [-12.78, 0.0, 15.5], [-9.61, 4.56, 15.7], [-10.45, 2.23, 16.18], [-12.23, 0.53, 16.84], [-11.34, 1.7, 17.33], [-12.23, 2.86, 17.82], [-10.45, 1.17, 18.48], [-9.61, 3.93, 18.96], [-12.78, 3.4, 19.16], [-10.48, 0.0, 19.5], [-11.91, 4.56, 19.69], [-12.76, 2.23, 20.18], [-9.91, 0.54, 20.85], [-13.64, 1.68, 21.31], [-9.83, 2.59, 22.34], [-12.77, 1.15, 22.47], [-11.77, 3.94, 22.92], [-10.41, 3.46, 23.49], [-12.74, 5.03, 23.41], [-9.44, 4.6, 23.88], [-10.86, 2.76, 24.96], [-12.14, 0.42, 24.75], [-12.02, 1.7, 25.55], [-13.36, 2.54, 25.53], [-4.28, 1.82, 43.84], [-0.99, 4.51, 43.8], [-4.15, 4.45, 43.73], [-5.95, 0.55, 43.43], [-2.55, 0.6, 43.38], [-7.6, 1.83, 43.43], [-6.07, 4.01, 42.26], [-4.28, 3.12, 42.13], [-7.83, 3.17, 41.95], [-2.66, 1.82, 41.71], [-5.49, 1.39, 41.67], [-2.56, 4.41, 41.71], [-7.55, 1.9, 40.2], [-4.74, 3.88, 40.15], [-7.44, 4.41, 40.06], [-2.23, 0.58, 39.92], [-5.81, 0.56, 39.8], [-3.97, 1.36, 39.33], [-2.56, 3.88, 38.85], [-7.63, 3.14, 38.32], [-4.28, 3.13, 38.18], [-6.01, 1.85, 38.05], [-1.7, 1.28, 37.99], [-5.91, 4.42, 37.96], [-3.93, 1.87, 36.51], [-1.22, 3.84, 36.48], [-3.83, 4.39, 36.42], [-5.56, 0.58, 36.29], [-2.22, 0.59, 36.15], [-7.28, 1.34, 35.62], [-5.88, 3.88, 35.18], [-4.03, 3.14, 34.65], [-7.6, 3.13, 34.51], [-2.41, 1.85, 34.37], [-5.02, 1.28, 34.31], [-2.31, 4.42, 34.29], [-7.25, 1.87, 32.83], [-4.53, 3.84, 32.81], [-7.15, 4.39, 32.75], [-1.96, 0.58, 32.61], [-5.54, 0.59, 32.47], [-3.67, 1.35, 31.99], [-2.28, 3.98, 31.45], [-7.34, 3.11, 30.92], [-3.94, 3.06, 30.82], [-5.7, 1.83, 30.81], [-1.64, 1.5, 30.51], [-5.55, 4.38, 30.67], [-3.92, 1.87, 28.85], [-7.47, 4.32, 29.14], [-3.65, 4.38, 29.05], [-5.53, 0.49, 29.03], [-2.09, 0.63, 28.6], [-6.99, 1.84, 28.66], [-5.56, 4.51, 27.32], [-3.94, 3.22, 27.19], [-7.28, 3.26, 27.22], [-2.24, 1.9, 26.84], [-5.57, 2.12, 26.49], [-2.1, 4.4, 26.97], [-11.2, 1.82, 43.84], [-7.91, 4.51, 43.8], [-11.06, 4.45, 43.73], [-12.86, 0.55, 43.43], [-9.47, 0.6, 43.38], [-0.68, 1.83, 43.43], [-12.99, 4.01, 42.26], [-11.2, 3.12, 42.13], [-0.91, 3.17, 41.95], [-9.58, 1.82, 41.71], [-12.41, 1.39, 41.67], [-9.48, 4.41, 41.71], [-0.63, 1.9, 40.2], [-11.66, 3.88, 40.15], [-0.52, 4.41, 40.06], [-9.15, 0.58, 39.92], [-12.73, 0.56, 39.8], [-10.89, 1.36, 39.33], [-9.48, 3.88, 38.85], [-0.71, 3.14, 38.32], [-11.2, 3.13, 38.18], [-12.93, 1.85, 38.05], [-8.62, 1.28, 37.99], [-12.83, 4.42, 37.96], [-10.85, 1.87, 36.51], [-8.14, 3.84, 36.48], [-10.75, 4.39, 36.42], [-12.48, 0.58, 36.29], [-9.14, 0.59, 36.15], [-0.36, 1.34, 35.62], [-12.8, 3.88, 35.18], [-10.95, 3.14, 34.65], [-0.68, 3.13, 34.51], [-9.33, 1.85, 34.37], [-11.94, 1.28, 34.31], [-9.23, 4.42, 34.29], [-0.33, 1.87, 32.83], [-11.45, 3.84, 32.81], [-0.23, 4.39, 32.75], [-8.88, 0.58, 32.61], [-12.46, 0.59, 32.47], [-10.63, 1.36, 31.97], [-9.17, 3.93, 31.42], [-0.44, 3.16, 30.94], [-10.94, 3.16, 30.86], [-12.7, 1.85, 30.68], [-8.44, 1.39, 30.68], [-12.55, 4.44, 30.59], [-10.62, 2.0, 29.16], [-0.86, 4.03, 29.13], [-10.48, 4.5, 29.11], [-12.25, 0.66, 28.84], [-8.87, 0.73, 28.71], [-0.19, 1.47, 28.25], [-12.51, 4.11, 27.54], [-10.55, 3.26, 27.41], [-0.5, 3.22, 27.25], [-8.95, 2.03, 27.2], [-11.62, 1.51, 27.02], [-8.95, 4.51, 27.04]], "relaxed_positions_A": [[-8.08, 1.49, 6.56], [-6.98, 4.19, 6.71], [-5.82, 3.61, 7.41], [-7.96, 0.25, 7.28], [-4.67, 4.52, 7.53], [-5.81, 2.39, 8.24], [-7.4, 0.47, 8.76], [-6.71, 1.71, 9.33], [-7.67, 2.82, 9.83], [-5.82, 1.2, 10.5], [-4.99, 3.95, 10.96], [-8.18, 3.39, 11.17], [-5.87, 0.02, 11.5], [-7.3, 4.56, 11.7], [-8.14, 2.23, 12.19], [-5.31, 0.53, 12.85], [-9.03, 1.7, 13.33], [-5.31, 2.86, 13.82], [-8.14, 1.17, 14.48], [-7.3, 3.93, 14.97], [-5.86, 3.4, 15.16], [-8.17, 0.0, 15.5], [-4.99, 4.56, 15.7], [-5.84, 2.23, 16.18], [-7.62, 0.53, 16.84], [-6.72, 1.7, 17.33], [-7.62, 2.86, 17.82], [-5.84, 1.17, 18.48], [-4.99, 3.93, 18.96], [-8.17, 3.4, 19.16], [-5.86, 0.0, 19.5], [-7.3, 4.56, 19.69], [-8.14, 2.23, 20.18], [-5.3, 0.51, 20.83], [-8.95, 1.64, 21.42], [-5.39, 2.91, 21.53], [-7.97, 1.05, 22.45], [-7.3, 3.83, 22.84], [-5.85, 3.37, 22.91], [-7.97, 5.03, 23.55], [-5.02, 4.56, 23.42], [-5.63, 2.13, 23.8], [-7.16, 0.44, 24.81], [-6.34, 1.78, 25.11], [-7.52, 2.88, 25.19], [-3.47, 1.49, 6.56], [-2.37, 4.19, 6.71], [-1.2, 3.61, 7.41], [-3.34, 0.25, 7.28], [-0.05, 4.52, 7.53], [-1.2, 2.39, 8.24], [-2.79, 0.47, 8.76], [-2.09, 1.71, 9.33], [-3.05, 2.82, 9.83], [-1.21, 1.2, 10.5], [-0.38, 3.95, 10.96], [-3.56, 3.39, 11.17], [-1.25, 0.02, 11.5], [-2.69, 4.56, 11.7], [-3.53, 2.23, 12.19], [-0.7, 0.53, 12.85], [-4.42, 1.7, 13.33], [-0.7, 2.86, 13.82], [-3.53, 1.17, 14.48], [-2.69, 3.93, 14.97], [-1.25, 3.4, 15.16], [-3.56, 0.0, 15.5], [-0.38, 4.56, 15.7], [-1.22, 2.23, 16.18], [-3.01, 0.53, 16.84], [-2.11, 1.7, 17.33], [-3.01, 2.86, 17.82], [-1.22, 1.17, 18.48], [-0.38, 3.93, 18.96], [-3.56, 3.4, 19.16], [-1.25, 0.0, 19.5], [-2.69, 4.56, 19.69], [-3.53, 2.23, 20.18], [-0.69, 0.51, 20.83], [-4.46, 1.71, 21.26], [-0.71, 2.82, 21.81], [-3.55, 1.27, 22.42], [-2.64, 4.08, 22.8], [-1.31, 3.39, 23.12], [-3.61, 0.05, 23.37], [-0.33, 4.46, 23.68], [-1.5, 2.23, 24.14], [-3.23, 0.55, 24.78], [-2.56, 1.85, 25.22], [-3.54, 3.07, 25.15], [-12.7, 1.49, 6.56], [-11.59, 4.19, 6.71], [-10.43, 3.61, 7.41], [-12.57, 0.25, 7.28], [-9.28, 4.52, 7.53], [-10.43, 2.39, 8.24], [-12.02, 0.47, 8.76], [-11.32, 1.71, 9.33], [-12.28, 2.82, 9.83], [-10.43, 1.2, 10.5], [-9.6, 3.95, 10.96], [-12.79, 3.39, 11.17], [-10.48, 0.02, 11.5], [-11.91, 4.56, 11.7], [-12.76, 2.23, 12.19], [-9.93, 0.53, 12.85], [-13.64, 1.7, 13.33], [-9.93, 2.86, 13.82], [-12.76, 1.17, 14.48], [-11.91, 3.93, 14.97], [-10.48, 3.4, 15.16], [-12.78, 0.0, 15.5], [-9.61, 4.56, 15.7], [-10.45, 2.23, 16.18], [-12.23, 0.53, 16.84], [-11.34, 1.7, 17.33], [-12.23, 2.86, 17.82], [-10.45, 1.17, 18.48], [-9.61, 3.93, 18.96], [-12.78, 3.4, 19.16], [-10.48, 0.0, 19.5], [-11.91, 4.56, 19.69], [-12.76, 2.23, 20.18], [-9.9, 0.54, 20.84], [-13.64, 1.68, 21.31], [-9.84, 2.6, 22.31], [-12.77, 1.15, 22.47], [-11.78, 3.95, 22.9], [-10.43, 3.45, 23.48], [-12.75, 5.03, 23.42], [-9.45, 4.6, 23.85], [-10.86, 2.75, 24.91], [-12.16, 0.43, 24.76], [-12.02, 1.71, 25.56], [-13.34, 2.57, 25.52], [-4.29, 1.84, 43.84], [-1.0, 4.53, 43.8], [-4.16, 4.47, 43.73], [-5.96, 0.56, 43.43], [-2.56, 0.61, 43.38], [-7.61, 1.85, 43.43], [-6.08, 4.03, 42.26], [-4.29, 3.14, 42.13], [-7.84, 3.18, 41.95], [-2.67, 1.84, 41.71], [-5.5, 1.41, 41.67], [-2.57, 4.43, 41.71], [-7.56, 1.91, 40.2], [-4.75, 3.89, 40.15], [-7.45, 4.43, 40.06], [-2.24, 0.6, 39.92], [-5.82, 0.58, 39.8], [-3.98, 1.38, 39.33], [-2.57, 3.89, 38.85], [-7.64, 3.16, 38.32], [-4.29, 3.14, 38.18], [-6.02, 1.86, 38.05], [-1.71, 1.3, 37.99], [-5.92, 4.44, 37.96], [-3.94, 1.89, 36.51], [-1.23, 3.85, 36.48], [-3.84, 4.41, 36.42], [-5.57, 0.6, 36.29], [-2.23, 0.61, 36.14], [-7.29, 1.35, 35.62], [-5.89, 3.89, 35.18], [-4.04, 3.16, 34.64], [-7.61, 3.14, 34.51], [-2.42, 1.86, 34.37], [-5.03, 1.3, 34.31], [-2.32, 4.44, 34.29], [-7.26, 1.89, 32.83], [-4.54, 3.85, 32.81], [-7.16, 4.41, 32.75], [-1.97, 0.6, 32.61], [-5.55, 0.61, 32.47], [-3.68, 1.35, 31.98], [-2.29, 3.97, 31.47], [-7.34, 3.14, 30.94], [-3.95, 3.07, 30.82], [-5.72, 1.84, 30.8], [-1.64, 1.48, 30.51], [-5.56, 4.39, 30.68], [-3.92, 1.86, 28.84], [-7.48, 4.3, 29.14], [-3.66, 4.37, 29.05], [-5.53, 0.48, 29.03], [-2.09, 0.62, 28.61], [-6.98, 1.8, 28.61], [-5.56, 4.51, 27.32], [-3.94, 3.22, 27.18], [-7.28, 3.26, 27.2], [-2.24, 1.89, 26.84], [-5.56, 2.12, 26.46], [-2.1, 4.4, 26.96], [-11.21, 1.84, 43.84], [-7.92, 4.53, 43.8], [-11.07, 4.47, 43.73], [-12.87, 0.56, 43.43], [-9.48, 0.61, 43.38], [-0.69, 1.85, 43.43], [-13.0, 4.03, 42.26], [-11.21, 3.14, 42.13], [-0.92, 3.18, 41.95], [-9.59, 1.84, 41.71], [-12.42, 1.41, 41.67], [-9.49, 4.43, 41.71], [-0.64, 1.91, 40.2], [-11.67, 3.89, 40.15], [-0.53, 4.43, 40.06], [-9.16, 0.6, 39.92], [-12.74, 0.58, 39.8], [-10.9, 1.38, 39.33], [-9.49, 3.89, 38.85], [-0.72, 3.16, 38.32], [-11.21, 3.14, 38.18], [-12.94, 1.86, 38.05], [-8.63, 1.3, 37.99], [-12.84, 4.44, 37.96], [-10.86, 1.89, 36.51], [-8.14, 3.85, 36.48], [-10.76, 4.41, 36.42], [-12.49, 0.6, 36.29], [-9.15, 0.61, 36.14], [-0.37, 1.35, 35.62], [-12.81, 3.89, 35.18], [-10.96, 3.16, 34.64], [-0.69, 3.14, 34.51], [-9.34, 1.86, 34.37], [-11.95, 1.3, 34.31], [-9.24, 4.44, 34.29], [-0.34, 1.89, 32.83], [-11.46, 3.85, 32.81], [-0.24, 4.41, 32.75], [-8.89, 0.6, 32.61], [-12.47, 0.61, 32.47], [-10.64, 1.37, 31.96], [-9.18, 3.93, 31.43], [-0.45, 3.17, 30.95], [-10.95, 3.18, 30.87], [-12.71, 1.86, 30.68], [-8.42, 1.39, 30.67], [-12.57, 4.45, 30.58], [-10.61, 2.01, 29.17], [-0.89, 4.0, 29.13], [-10.48, 4.52, 29.13], [-12.25, 0.68, 28.85], [-8.86, 0.74, 28.72], [-0.2, 1.46, 28.25], [-12.51, 4.11, 27.57], [-10.55, 3.28, 27.43], [-0.5, 3.21, 27.27], [-8.97, 2.05, 27.21], [-11.62, 1.53, 27.02], [-8.96, 4.53, 27.03]], "largest_force_eV_per_A": 0.056}, "notes_on_the_results": {"warnings": ["The joined cell has rearranged, moving an atom of O in HfO₂ by 1.3 Å, and another search could end elsewhere.", "Alone, the slab of BeF₂ has rearranged, moving an atom of Be by 1.5 Å. Its bare levels are that slab's, and the work is measured against it.", "Alone, the slab of HfO₂ has rearranged, moving an atom of O by 1.5 Å, much as in the joined cell. Its bare levels are that slab's, and the work is measured against it.", "The comparison with measurements ranked the pairs of endings by their works of separation less the learned potential's costs of cutting their faces, and wasn't repeated with this ranking."], "why_null": "Values of bare_ionisation_energy_eV, bare_electron_affinity_eV, work_of_separation_J_per_m2, interface_dipole_eV and other_endings that aren't known to be sound are left out."}, "run_times": ["structure search with the learned potential PET-MAD and D3 (255 atoms): 1,937 s on 16 vCPUs (AMD EPYC).", "r²SCAN+rVV10 potentials and edges of a bulk crystal in our DFT code, 2 runs (9 to 12 atoms): 5 to 10 s each on 16 vCPUs (AMD EPYC, Intel Xeon).", "HSE06 band edges of a bulk crystal in our DFT code, 2 runs (9 to 12 atoms): 9 to 11 s each on 16 vCPUs (AMD EPYC).", "r²SCAN+rVV10 relaxation of a slab in our DFT code, 7 runs (120 to 255 atoms): 131 to 1,969 s each on 16 vCPUs (AMD EPYC, Intel Xeon).", "r²SCAN+rVV10 single point of a slab in our DFT code, 7 runs (120 to 255 atoms): 83 to 398 s each on 16 vCPUs (AMD EPYC, Intel Xeon).", "r²SCAN+rVV10 single points of two or three slabs that differ in their far faces, for the ranking, in our DFT code, 2 runs (45 to 72 atoms): 130 to 134 s each on 16 vCPUs (Intel Xeon).", "HSE06 band edges of BeF₂, at listed points and over the zone, in our DFT code (9 atoms): 12 s on 16 vCPUs (AMD EPYC).", "HSE06 band edges of HfO₂, at listed points and over the zone, in our DFT code (12 atoms): 15 s on 16 vCPUs (AMD EPYC)."]}